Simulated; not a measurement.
{"material": "P4₂/mnm V₈N(100) on R-3c LaAlO₃(11-20)", "family": "metals on semiconductors and insulators", "design": {"substrate": "LaAlO3", "film": "V8N", "fit": 1}, "method": "One abrupt interface between two stoichiometric slabs in vacuum, at 0 K, with the film strained to the substrate. Indices are on the axes of each space group's standard setting. Each crystal was relaxed beforehand in r²SCAN+rVV10 in VASP. The learned potential PET-MAD ranked its faces and endings, and with D3 chose the arrangement, and but for magnetic metals and some other magnets set the film's thinning and inner displacements and each slab's far face, which DFT holds as they are. r²SCAN+rVV10 in our DFT code (PAW, 480 eV, dipole correction) relaxed up to 6 Å on each side of the interface, and the same atoms of each slab alone, for up to three pairs of endings. The values are those of the pair with the highest work of separation less the cost of its two cuts, which is the potential's less what the bare slabs gain in DFT. Band edges are those of the unstrained bulk crystals in HSE06, plus any spin–orbit shift from r²SCAN in VASP, lined up by the atoms' potentials in each slab's middle, and followed to the interface along any field there.", "check_against_measurements": {"summary": "The barriers were compared with published measurements on 249 pairs, whatever face was measured and with a pair's two barriers related by its measured gap, and were 0.45 eV off for electrons and 0.53 for holes (root mean square), with the largest misses on wide gaps. Their differences between two substrates under one metal beat predicting none, though for electrons only narrowly without the gaps of over 5 eV, but those between two metals on one substrate didn't: they were 0.44 eV off against 0.38, though 70% of those measured at 0.2 eV or more had the right sign. The works were compared with those of 62 pairs, mostly from liquid drops on ceramics or glass and then raised by 28% (the median by which the solid metals' calculated surface energies exceed their liquids' measured surface tensions), and were 0.76 J/m² too high on average, most of all on nitrides, SiC and diamond, and their differences were worse than predicting none (1.04 against 0.54 J/m²). The dipole is unchecked. Where two metals' barriers were calculated to differ by 0.65 eV or more, the measured difference was typically a third of that, so a ranking of metals is the calculation's, and may not hold in real contacts. The 25 electron barriers that were calculated at 0.6 eV or less, with 1.5 eV or more for holes, were 0.5 eV too low on average. About a fifth of the library was added after this comparison: most of its magnets, ordered alloys and semimetals, every crystal of over 24 atoms, and those with Pr, Nd or a noble gas. Eleven electron barriers with those metals, seven of them Cr's, were then 0.77 eV off, or 0.43 without Cr on BN, which was 2.2 eV too low. Three more were stopped unfinished.", "properties": {"electron barrier": {"bar": "missed, with an error in a change of substrate of 0.63 eV, against a bar of 0.40 and 1.31 for predicting no change", "least_change_taken_as_resolved": "0.65 eV"}, "hole barrier": {"bar": "missed, with an error in a change of substrate of 0.80 eV, against a bar of 0.40 and 1.71 for predicting no change", "least_change_taken_as_resolved": "0.8 eV"}}, "failed": {"a barrier's change between two metals on one substrate": "an error of 0.44 eV, against a bar of 0.40 and 0.38 for predicting no change", "work of separation": "an error in a change of 1.04 J/m², against a bar of 0.45 and 0.54 for predicting no change"}}, "known_limit": "Against measurements of liquid metals on crystals with a gap, this method's works of separation did worse than predicting no change. They are those of ideal, clean faces, and can be many times the measured ones, above all on diamond, SiC and nitrides.", "warnings": ["Nothing tests how far the two crystals would react in time, or whether this interface could be grown. Other faces, endings or oxygen contents can give very different values."], "caution": "Some of these results are doubtful; see the notes after them.", "substrate": {"formula": "LaAlO3", "space_group": "R-3c", "lattice_lengths_A": [5.35, 5.35, 13.066], "face": "(11-20)", "cells_in_the_ending": 1, "outer_planes_before_relaxing": "O₂, La₂Al₂O at 1.4 Å, O at 1.6 Å, O₄ at 2.8 Å (the cut goes through a plane of O₄, and leaves it partly filled, with O₂)", "on_the_relaxed_bare_face": "each element's outermost atom lies at a depth of 0.0 Å for O, 0.9 Å for La and 1.1 Å for Al", "hse06_gap_eV": 5.24, "r2scan_rvv10_gap_without_spin_orbit_coupling_eV": 4.34, "spin_orbit_coupling_included": true, "bare_ionisation_energy_eV": 7.44, "bare_electron_affinity_eV": 2.2}, "film": {"formula": "V8N", "space_group": "P4_2/mnm", "lattice_lengths_A": [8.673, 8.673, 2.954], "face": "(100)", "cells_in_the_ending": 1, "outer_planes_before_relaxing": "V₂, V₂ at 0.4 Å, N at 1.4 Å, V₃ at 2.4 Å", "on_the_relaxed_bare_face": "each element's outermost atom lies at a depth of 0.0 Å for V and 1.3 Å for N", "note": "The lattice lengths are the unstrained crystal's, and the bare levels the strained film's.", "bare_work_function_eV": 4.72}, "fit": "3 cells of V₈N(100) on 2 of LaAlO₃(11-20), with [001] along [1-102], in 80.7 Å² and 221 atoms; the film is strained by +4.3% and +0.7% in the plane and −2.6% along its normal", "values": {"electron_barrier_eV": 1.0, "hole_barrier_eV": 4.24, "work_of_separation_J_per_m2": 2.59, "shortest_distance_across_A": 1.97, "interface_dipole_eV": 1.52}, "standard_errors": {"work_of_separation_J_per_m2": 0.09, "electron_barrier_eV": 0.05, "hole_barrier_eV": 0.05, "interface_dipole_eV": 0.05, "shortest_distance_across_A": 0.02}, "definitions": {"electron_barrier_eV": "The substrate's conduction edge less the Fermi level.", "hole_barrier_eV": "The Fermi level less the substrate's valence edge.", "work_of_separation_J_per_m2": "The energy to part the interface into two relaxed slabs, with the film still strained.", "shortest_distance_across_A": "The shortest distance between an atom of the substrate and one of the film.", "interface_dipole_eV": "How far joining raises the film's levels against the substrate's, from where a common vacuum level puts them.", "standard_errors": "Rough allowances for tied endings, a field in a slab, charge in r²SCAN's bands or a semimetal's gap on the k-mesh. They aren't statistical, and leave out the method's own error."}, "search": ["the learned potential PET-MAD, with D3's dispersion, relaxed 96 placings of 9 pairs of endings, and has a work of separation of 2.76 J/m² for this one", "LaAlO₃ ends, before relaxing and in one cell of its face, in O₂, La₂Al₂O at 1.4 Å, O at 1.6 Å, O₄ at 2.8 Å (the cut goes through a plane of O₄, and leaves it partly filled, with O₂)", "V₈N ends, before relaxing and in one cell of its face, in V₂, V₂ at 0.4 Å, N at 1.4 Å, V₃ at 2.4 Å"], "other_endings": ["in the same DFT with LaAlO₃ ending in O₂, La₂Al₂O at 1.2 Å, O at 1.4 Å, O₄ at 2.6 Å (the cut goes through a plane of O₄, and leaves it partly filled, with O₂), which ranks 0.02 J/m² behind: electron barrier 0.94 eV, hole barrier 4.30 eV, dipole +1.48 eV and work of separation 2.41 J/m², with a bare ionisation energy of 7.54 eV for LaAlO₃ and V–O nearest across (its joined cell's furthest atom, of V, moved 0.31 Å)", "in the same DFT with LaAlO₃ ending in another arrangement of the same planes, which ranks 0.06 J/m² behind: electron barrier 0.90 eV, hole barrier 4.35 eV, dipole +1.43 eV and work of separation 2.49 J/m², with a bare ionisation energy of 7.64 eV for LaAlO₃ and V–O nearest across (its joined cell's furthest atom, of O, moved 0.49 Å)", "another pair of endings ties with the first, in this ranking or in the potential's alone, so its values could have come first"], "bonding": "shortest distance across 1.97 Å (V–O, the film's atom first); contacts within 1.17 times their covalent radii and 0.7 Å of both atoms' shortest: V–O 16.1 per nm² at 1.97–2.38 Å, V–Al 2.5 per nm² at 2.67–2.92 Å, V–La 2.5 per nm² at 3.26–3.31 Å", "structure": {"cell_A": [[5.319, 7.558, 0.0], [-5.36, 7.558, 0.0], [0.0, 0.0, 44.8]], "symbols": "O O O La La Al Al O O O O O O La La Al Al O O O O O O La La Al Al O O O O O O La La Al Al O O O O O O La La Al Al O O O O O O La La Al Al O O O O O O La La Al Al O O O O O O La La Al Al O O O O O O La La Al Al O O O O O O La La Al Al O O O O O O La La Al Al O O O O O O La La Al Al O O O O O O La La Al Al O O O O O O La La Al Al O O O V V V V N V V V V V V V V N V V V V V V V V N V V V V V V V V N V V V V V V V V N V V V V V V V V N V V V V V V V V N V V V V V V V V N V V V V V V V V N V V V V", "substrate_atoms": 140, "positions_from_the_learned_potential_A": [[-3.7, 7.58, 7.12], [1.63, 3.77, 7.17], [-0.2, 13.24, 7.97], [2.6, 5.68, 8.09], [-2.76, 9.45, 8.11], [-5.19, 7.53, 8.21], [0.12, 11.37, 8.24], [-0.13, 9.44, 8.14], [-1.45, 11.38, 9.32], [1.24, 7.45, 9.64], [3.96, 7.52, 9.4], [1.19, 3.87, 9.71], [-2.71, 9.45, 10.71], [-0.04, 9.44, 10.84], [-0.08, 13.25, 10.86], [-2.69, 11.33, 10.83], [2.64, 7.56, 10.83], [2.71, 5.67, 10.95], [-4.03, 7.65, 12.19], [-1.27, 11.23, 12.08], [1.44, 3.69, 12.3], [-1.36, 7.66, 12.18], [-0.04, 13.23, 13.36], [2.65, 5.67, 13.51], [-2.7, 9.45, 13.51], [5.32, 7.56, 13.51], [-0.03, 11.34, 13.51], [-0.03, 9.45, 13.66], [-1.44, 11.44, 14.77], [1.39, 7.45, 14.77], [4.06, 7.45, 14.92], [1.25, 3.89, 14.92], [-2.7, 9.45, 16.04], [-0.03, 9.45, 16.19], [-0.04, 13.23, 16.19], [2.66, 3.78, 16.19], [2.65, 7.56, 16.19], [2.65, 5.67, 16.34], [-4.1, 7.66, 17.45], [-1.29, 11.23, 17.45], [1.4, 3.67, 17.6], [-1.43, 7.66, 17.6], [-0.04, 13.23, 18.71], [2.65, 5.67, 18.86], [-2.7, 9.45, 18.86], [5.32, 7.56, 18.86], [-0.03, 11.34, 18.86], [-0.03, 9.45, 19.01], [-1.39, 11.41, 20.19], [1.36, 7.48, 20.16], [4.05, 7.48, 20.28], [1.28, 3.86, 20.23], [-2.69, 9.44, 21.45], [-0.04, 9.45, 21.53], [-0.02, 13.24, 21.53], [2.65, 3.76, 21.5], [2.65, 7.57, 21.52], [2.67, 5.67, 21.59], [-4.08, 7.64, 22.9], [-1.39, 11.25, 22.92], [1.32, 3.71, 22.84], [-1.43, 7.63, 23.01], [-0.08, 13.21, 24.05], [2.68, 5.67, 24.02], [-2.74, 9.43, 24.16], [5.26, 7.52, 24.34], [-0.03, 11.34, 24.22], [-0.04, 1.94, 24.41], [1.46, 7.27, 25.51], [1.34, 3.8, 25.48], [1.64, 7.58, 7.12], [1.61, 11.33, 7.17], [-0.18, 5.68, 7.97], [-2.74, 5.68, 8.09], [2.58, 9.45, 8.11], [0.15, 7.53, 8.21], [0.14, 3.81, 8.24], [-0.11, 1.88, 8.14], [-1.43, 3.82, 9.32], [-4.1, 7.45, 9.64], [-1.38, 7.52, 9.4], [1.17, 11.43, 9.71], [2.63, 9.45, 10.71], [-0.02, 1.88, 10.84], [-0.06, 5.69, 10.86], [-2.67, 3.77, 10.83], [-2.69, 7.56, 10.83], [-2.63, 5.67, 10.95], [1.31, 7.65, 12.19], [-1.25, 3.67, 12.08], [1.42, 11.25, 12.3], [3.98, 7.66, 12.18], [-0.02, 5.67, 13.36], [-2.68, 5.67, 13.51], [2.64, 9.45, 13.51], [-0.02, 7.56, 13.51], [-0.01, 3.78, 13.51], [-0.01, 1.89, 13.66], [-1.42, 3.89, 14.77], [-3.95, 7.45, 14.77], [-1.28, 7.45, 14.92], [1.23, 11.44, 14.92], [2.64, 9.45, 16.04], [-0.01, 1.89, 16.19], [-0.02, 5.67, 16.19], [2.64, 11.34, 16.19], [-2.69, 7.56, 16.19], [-2.68, 5.67, 16.34], [1.24, 7.66, 17.45], [-1.27, 3.67, 17.45], [1.38, 11.23, 17.6], [3.91, 7.66, 17.6], [-0.02, 5.67, 18.71], [-2.68, 5.67, 18.86], [2.64, 9.45, 18.86], [-0.02, 7.56, 18.86], [-0.01, 3.78, 18.86], [-0.01, 1.89, 19.01], [-1.37, 3.86, 20.19], [-3.99, 7.47, 20.18], [-1.29, 7.47, 20.29], [1.26, 11.43, 20.26], [2.64, 9.45, 21.44], [-0.01, 1.87, 21.51], [-0.02, 5.68, 21.5], [2.63, 11.34, 21.53], [-2.69, 7.56, 21.55], [-2.68, 5.67, 21.64], [1.27, 7.62, 22.85], [-1.37, 3.69, 22.91], [1.32, 11.27, 22.91], [3.93, 7.64, 22.96], [-0.06, 5.66, 24.02], [-2.7, 5.67, 24.14], [2.61, 9.44, 24.13], [-0.02, 7.53, 24.28], [0.01, 3.83, 24.13], [-0.03, 9.45, 24.37], [-3.85, 7.28, 25.59], [1.2, 11.41, 25.64], [-2.66, 4.47, 37.68], [-3.25, 6.78, 37.31], [-0.47, 14.24, 37.23], [4.03, 9.18, 37.08], [2.15, 8.62, 36.58], [-1.31, 5.4, 35.51], [1.31, 12.99, 35.37], [-4.88, 7.93, 35.27], [3.23, 7.86, 35.07], [-2.92, 6.56, 33.47], [-2.19, 4.15, 33.26], [3.96, 9.23, 33.12], [-0.42, 14.21, 33.11], [-4.06, 7.36, 32.16], [1.17, 13.09, 31.21], [-1.4, 5.45, 31.22], [2.99, 8.03, 31.11], [0.18, 0.58, 30.83], [-2.47, 4.33, 29.27], [-3.24, 6.77, 29.01], [-0.56, 14.29, 28.94], [3.84, 9.29, 28.88], [2.14, 8.66, 27.94], [-1.4, 5.4, 27.25], [1.26, 12.98, 26.94], [-5.02, 7.96, 27.03], [3.14, 7.72, 26.64], [-0.88, 6.99, 37.68], [-1.48, 9.3, 37.31], [-4.01, 9.2, 37.23], [0.48, 4.14, 37.08], [-1.4, 3.58, 36.58], [0.47, 7.92, 35.51], [-2.24, 7.95, 35.37], [-3.1, 10.45, 35.27], [-0.31, 2.82, 35.07], [-1.15, 9.08, 33.47], [-0.42, 6.67, 33.26], [0.41, 4.19, 33.12], [-3.97, 9.17, 33.11], [-2.29, 9.87, 32.16], [-2.38, 8.05, 31.22], [0.38, 8.0, 31.23], [-0.55, 2.98, 31.09], [1.96, 3.1, 30.83], [-0.74, 6.88, 29.35], [-1.45, 9.27, 28.99], [-4.07, 9.25, 28.93], [0.3, 4.24, 28.9], [-1.32, 3.49, 27.86], [0.4, 7.91, 27.12], [-2.38, 7.88, 26.93], [-3.03, 10.49, 27.05], [-0.23, 2.69, 26.48], [0.89, 9.51, 37.68], [0.29, 11.82, 37.31], [-2.24, 11.72, 37.23], [2.25, 6.66, 37.08], [0.38, 6.1, 36.58], [2.24, 10.44, 35.51], [-0.46, 10.47, 35.37], [-1.33, 12.97, 35.27], [1.46, 5.34, 35.07], [0.62, 11.59, 33.47], [1.35, 9.19, 33.26], [2.18, 6.71, 33.12], [-2.19, 11.69, 33.11], [-0.51, 12.39, 32.16], [-0.61, 10.58, 31.21], [2.16, 10.52, 31.2], [1.22, 5.5, 31.12], [3.72, 5.62, 30.84], [1.03, 9.41, 29.3], [0.33, 11.8, 28.99], [-2.32, 11.77, 28.93], [2.06, 6.81, 28.96], [0.35, 6.1, 27.99], [2.22, 10.55, 27.13], [-0.47, 10.45, 26.82], [-1.43, 12.99, 27.09], [1.47, 5.36, 26.7]], "relaxed_positions_A": [[-3.7, 7.58, 7.12], [1.63, 3.77, 7.17], [-0.2, 13.24, 7.97], [2.6, 5.68, 8.09], [-2.76, 9.45, 8.11], [-5.19, 7.53, 8.21], [0.12, 11.37, 8.24], [-0.13, 9.44, 8.14], [-1.45, 11.38, 9.32], [1.24, 7.45, 9.64], [3.96, 7.52, 9.4], [1.19, 3.87, 9.71], [-2.71, 9.45, 10.71], [-0.04, 9.44, 10.84], [-0.08, 13.25, 10.86], [-2.69, 11.33, 10.83], [2.64, 7.56, 10.83], [2.71, 5.67, 10.95], [-4.03, 7.65, 12.19], [-1.27, 11.23, 12.08], [1.44, 3.69, 12.3], [-1.36, 7.66, 12.18], [-0.04, 13.23, 13.36], [2.65, 5.67, 13.51], [-2.7, 9.45, 13.51], [5.32, 7.56, 13.51], [-0.03, 11.34, 13.51], [-0.03, 9.45, 13.66], [-1.44, 11.44, 14.77], [1.39, 7.45, 14.77], [4.06, 7.45, 14.92], [1.25, 3.89, 14.92], [-2.7, 9.45, 16.04], [-0.03, 9.45, 16.19], [-0.04, 13.23, 16.19], [2.66, 3.78, 16.19], [2.65, 7.56, 16.19], [2.65, 5.67, 16.34], [-4.1, 7.66, 17.45], [-1.29, 11.23, 17.45], [1.4, 3.67, 17.6], [-1.43, 7.66, 17.6], [-0.04, 13.23, 18.71], [2.65, 5.67, 18.86], [-2.7, 9.45, 18.86], [5.32, 7.56, 18.86], [-0.03, 11.34, 18.86], [-0.03, 9.45, 19.01], [-1.41, 11.42, 20.16], [1.39, 7.46, 20.12], [4.06, 7.47, 20.28], [1.28, 3.87, 20.23], [-2.67, 9.43, 21.39], [-0.03, 9.45, 21.56], [-0.02, 13.23, 21.54], [2.65, 3.77, 21.51], [2.65, 7.56, 21.53], [2.67, 5.67, 21.61], [-4.11, 7.67, 22.85], [-1.37, 11.26, 22.89], [1.34, 3.67, 22.85], [-1.45, 7.6, 23.02], [-0.04, 13.21, 24.02], [2.72, 5.65, 24.11], [-2.7, 9.43, 24.21], [5.31, 7.53, 24.28], [0.0, 11.33, 24.19], [-0.03, 1.92, 24.39], [1.46, 7.36, 25.5], [1.28, 3.8, 25.52], [1.64, 7.58, 7.12], [1.61, 11.33, 7.17], [-0.18, 5.68, 7.97], [-2.74, 5.68, 8.09], [2.58, 9.45, 8.11], [0.15, 7.53, 8.21], [0.14, 3.81, 8.24], [-0.11, 1.88, 8.14], [-1.43, 3.82, 9.32], [-4.1, 7.45, 9.64], [-1.38, 7.52, 9.4], [1.17, 11.43, 9.71], [2.63, 9.45, 10.71], [-0.02, 1.88, 10.84], [-0.06, 5.69, 10.86], [-2.67, 3.77, 10.83], [-2.69, 7.56, 10.83], [-2.63, 5.67, 10.95], [1.31, 7.65, 12.19], [-1.25, 3.67, 12.08], [1.42, 11.25, 12.3], [3.98, 7.66, 12.18], [-0.02, 5.67, 13.36], [-2.68, 5.67, 13.51], [2.64, 9.45, 13.51], [-0.02, 7.56, 13.51], [-0.01, 3.78, 13.51], [-0.01, 1.89, 13.66], [-1.42, 3.89, 14.77], [-3.95, 7.45, 14.77], [-1.28, 7.45, 14.92], [1.23, 11.44, 14.92], [2.64, 9.45, 16.04], [-0.01, 1.89, 16.19], [-0.02, 5.67, 16.19], [2.64, 11.34, 16.19], [-2.69, 7.56, 16.19], [-2.68, 5.67, 16.34], [1.24, 7.66, 17.45], [-1.27, 3.67, 17.45], [1.38, 11.23, 17.6], [3.91, 7.66, 17.6], [-0.02, 5.67, 18.71], [-2.68, 5.67, 18.86], [2.64, 9.45, 18.86], [-0.02, 7.56, 18.86], [-0.01, 3.78, 18.86], [-0.01, 1.89, 19.01], [-1.39, 3.88, 20.15], [-3.96, 7.46, 20.14], [-1.27, 7.46, 20.29], [1.25, 11.44, 20.25], [2.65, 9.45, 21.39], [-0.01, 1.87, 21.54], [-0.01, 5.68, 21.52], [2.63, 11.34, 21.53], [-2.69, 7.55, 21.56], [-2.69, 5.67, 21.65], [1.25, 7.62, 22.79], [-1.34, 3.68, 22.87], [1.34, 11.27, 22.91], [3.9, 7.65, 22.98], [-0.01, 5.66, 24.0], [-2.65, 5.63, 24.23], [2.62, 9.45, 24.2], [0.02, 7.54, 24.23], [0.03, 3.81, 24.12], [-0.02, 9.44, 24.21], [-3.85, 7.29, 25.59], [1.16, 11.39, 25.67], [-2.69, 4.5, 37.76], [-3.28, 6.81, 37.39], [-0.5, 14.27, 37.31], [4.0, 9.21, 37.16], [2.12, 8.65, 36.66], [-1.34, 5.43, 35.59], [1.28, 13.02, 35.45], [-4.91, 7.96, 35.35], [3.2, 7.89, 35.15], [-2.95, 6.59, 33.55], [-2.22, 4.19, 33.34], [3.93, 9.26, 33.21], [-0.45, 14.24, 33.19], [-4.09, 7.39, 32.25], [1.16, 13.11, 31.31], [-1.43, 5.49, 31.31], [2.96, 8.07, 31.21], [0.16, 0.61, 30.9], [-2.52, 4.37, 29.35], [-3.28, 6.82, 29.07], [-0.58, 14.33, 29.0], [3.82, 9.33, 28.94], [2.1, 8.71, 28.02], [-1.4, 5.38, 27.28], [1.21, 13.06, 27.0], [-5.04, 7.99, 27.02], [3.12, 7.75, 26.75], [-0.91, 7.02, 37.76], [-1.51, 9.33, 37.39], [-4.04, 9.24, 37.31], [0.45, 4.17, 37.16], [-1.43, 3.61, 36.66], [0.44, 7.95, 35.59], [-2.27, 7.98, 35.45], [-3.13, 10.48, 35.35], [-0.34, 2.85, 35.15], [-1.18, 9.11, 33.55], [-0.45, 6.71, 33.34], [0.38, 4.22, 33.21], [-4.0, 9.2, 33.19], [-2.32, 9.91, 32.25], [-2.4, 8.08, 31.31], [0.35, 8.02, 31.3], [-0.59, 3.01, 31.19], [1.93, 3.12, 30.91], [-0.79, 6.93, 29.39], [-1.51, 9.33, 29.06], [-4.12, 9.29, 28.99], [0.28, 4.27, 28.99], [-1.4, 3.53, 27.97], [0.38, 7.96, 27.16], [-2.41, 7.99, 27.01], [-3.07, 10.51, 27.07], [-0.32, 2.78, 26.55], [0.86, 9.54, 37.76], [0.26, 11.85, 37.39], [-2.27, 11.76, 37.31], [2.22, 6.69, 37.16], [0.35, 6.13, 36.66], [2.21, 10.47, 35.59], [-0.49, 10.5, 35.45], [-1.36, 13.0, 35.35], [1.43, 5.37, 35.15], [0.59, 11.63, 33.55], [1.32, 9.23, 33.34], [2.16, 6.74, 33.21], [-2.22, 11.72, 33.19], [-0.54, 12.43, 32.25], [-0.62, 10.6, 31.3], [2.13, 10.54, 31.29], [1.18, 5.54, 31.22], [3.71, 5.65, 30.91], [0.99, 9.44, 29.37], [0.27, 11.85, 29.06], [-2.36, 11.8, 29.0], [2.02, 6.83, 29.01], [0.31, 6.15, 28.05], [2.16, 10.57, 27.16], [-0.52, 10.53, 26.95], [-1.46, 12.98, 27.15], [1.37, 5.34, 26.75]], "largest_force_eV_per_A": 0.072}, "notes_on_the_results": {"warnings": ["LaAlO₃'s bare levels, and so the dipole, are those of its partly filled plane, and may be far from a real surface's. So may the line-up, where the crystals hardly bond."]}, "run_times": ["structure search with the learned potential PET-MAD and D3 (221 atoms): 1,087 s on 16 vCPUs (AMD EPYC).", "r²SCAN+rVV10 potentials and edges of a bulk crystal in our DFT code (10 atoms): 9 s on 16 vCPUs (Intel Xeon).", "HSE06 band edges of a bulk crystal in our DFT code (10 atoms): 6 s on 16 vCPUs (AMD EPYC).", "r²SCAN+rVV10 relaxation of a slab in our DFT code, 7 runs (81 to 221 atoms): 63 to 1,211 s each on 16 vCPUs (AMD EPYC, Intel Xeon).", "r²SCAN+rVV10 single point of a slab in our DFT code, 3 runs (221 atoms): 273 to 378 s each on 60 vCPUs (AMD EPYC, Intel Xeon).", "r²SCAN+rVV10 single point of a slab in our DFT code, 4 runs (81 to 140 atoms): 78 to 205 s each on 16 vCPUs (AMD EPYC, Intel Xeon)."]}